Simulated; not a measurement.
{"formula": "Ca5Rh2Bi", "space_group": "I4/mcm", "property": "magnetic ground state among collinear orders", "method": {"name": "r²SCAN", "program": "dft", "known_error": "On metals with no moment on V to Ni or in an f shell in our tests, it told rightly whether a magnet has a net moment or is an antiferromagnet in 4 of 7, gave moments to 7 of 18 that have no magnetic order, and made weak magnets' moments several times too large. Its competing phases and elements may have used any of our builds. Put on one zero, their energies agreed within 0.13 meV per atom in nine of ten, but about one magnetic run in fifty ended in another state."}, "notes": ["The values with spin–orbit coupling rest on a further run, with no atom moved and the spins started along c. All the others leave it out.", "The polarisation is averaged over about 0.1 eV.", "This is the lowest state found from two collinear starts."], "caution": "Some of these results are doubtful; see the notes after them.", "values": {"magnetic_order": "ferromagnetic", "kind_of_order_is_decided_in_this_method": false, "net_moment_μB_per_formula_unit": 0.34, "magnetisation_T": 0.018, "spin_polarisation_at_fermi_level_percent": 6, "with_spin_orbit": {"net_spin_moment_μB_per_formula_unit": 0.42}, "without_it_on_the_same_k_points": {"net_spin_moment_μB_per_formula_unit": 0.46}}, "structure": {"cell": {"a": 7.746, "c": 14.713}, "sites": [["Ca", "4c", 0, 0, 0], ["Ca", "16l", 0.1713, 0.6713, 0.1293], ["Rh", "8h", 0.3796, 0.8796, 0], ["Bi", "4a", 0, 0, 0.25]], "relaxed_in": "r²SCAN", "starting_structure": "a guess, made by putting other elements into another crystal's structure, and relaxing or resizing it with learned potentials"}, "ground_state": {"method": "r²SCAN", "program": "dft", "energy_above_hull_meV_per_atom": 0}, "notes_on_the_results": {"notes": ["The magnetic order is undecided, since no order with opposed spins was tried. The values are for parallel spins. The moment lies between the atoms. DFT often gives a metal weak moments that the real one lacks, so this one's may not be real.", "Its states at the Fermi level have no value with spin–orbit coupling, since the ground state and the further runs with it and without it don't all have the same net moment, which may or may not be the coupling's doing."]}}